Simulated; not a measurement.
{"formula": "Fr2NaSbBr6", "space_group": "Fm-3m", "property": "orbital make-up of the electronic states", "method": {"name": "r²SCAN+rVV10, with Löwdin's projections of the states", "program": "our DFT code", "known_error": "In our tests on 61 crystals, our DFT code and VASP agreed within 0.05 eV on a centre and 1 point on a share nine times in ten, but another choice of orbitals often changes a share by 10 to 60% of itself, and typically moves a centre by 0.1 eV, or by 0.3 for an early metal's d and 0.7 for a metal's p."}, "notes": ["Our DFT code projects the states on free atoms' orbitals, made orthogonal by Löwdin's method, and our own script averages over energy, so counts and shares are approximate.", "A shell's centre is the mean energy of the middle 80% of its filled states, over all its element's atoms, and its marks are the means around their 10% and 90% points. Its count includes its share of the bonds, so a formally empty shell has one too.", "Energies are from the valence-band top, and states are counted down to −17 eV. A shell may have gaps between its marks, so its centre is a mean and needn't be a level. Weight in a distant band can pull a mark far out, and the centre too.", "The shares of the highest filled and the lowest empty state are means over any states that are degenerate with them. Those within 0.3 eV can differ, since a flatter band nearby can outweigh that state.", "The rest of the states lies in shells that aren't named, such as most elements' outer s, or in no orbital, as between the atoms. Most metals' empty p shells aren't projected on, so their neighbours' counts and shares take in part of that weight.", "These states are calculated without spin–orbit coupling, which would split Br 4p and Sb 5p.", "The remaining notes are on the crystal's structure and ground state.", "Nearly all the compounds of Fr from which the hull is built are copies of like elements' compounds, so a missing competing phase is likelier than usual.", "The gap of a halide in r²SCAN+rVV10 is typically 25 to 35% too narrow, by our tests."], "structure": {"cell": {"a": 11.287}, "sites": [["Fr", "8c", 0.25, 0.25, 0.25], ["Na", "4a", 0, 0, 0], ["Sb", "4b", 0.5, 0.5, 0.5], ["Br", "24e", 0.2531, 0, 0]], "relaxed_in": "r²SCAN+rVV10", "starting_structure": "a guess, made by putting other elements into another crystal's structure, with its cell estimated from like compounds, by learned potentials and a fit to DFT's volumes"}, "values": {"filled_shells": {"Sb 5s": {"electrons_per_atom": 2.0, "centre_eV": -7.39, "lower_mark_eV": -11.6, "upper_mark_eV": -0.2}, "Sb 5p": {"electrons_per_atom": 2.1, "centre_eV": null, "lower_mark_eV": null, "upper_mark_eV": -3.5}, "Br 4p": {"electrons_per_atom": 5.6, "centre_eV": -1.81, "lower_mark_eV": -3.6, "upper_mark_eV": -0.9}}, "shares_within_0.3_eV_of_the_valence_band_top_percent": {"Br 4p": 77, "Sb 5s": 21, "the rest": 2}, "shares_within_0.3_eV_of_the_conduction_band_bottom_percent": {"Sb 5p": 58, "Br 4p": 18, "the rest": 24}, "shares_of_the_highest_filled_state_percent": {"Br 4p": 78, "Sb 5s": 21, "the rest": 1}, "shares_of_the_lowest_empty_state_percent": {"Sb 5p": 58, "Br 4p": 14, "the rest": 28}}, "ground_state": {"method": "r²SCAN+rVV10", "program": "our DFT code", "energy_above_hull_meV_per_atom": 10, "magnetic_order": "none"}, "notes_on_the_results": {"notes": ["Part of Sb 5p lies far down, among the s bands, which pull its lower mark down to −13.5 eV, and can pull its centre too, which comes out at −4.66 eV, so neither is given as a value."]}, "run_times": {"this_property": ["Our DFT code, r²SCAN+rVV10 single point with density of states (10 atoms, 4×4×4 k-mesh, 9×9×9 k-mesh for the density of states): 10 s on 16 vCPUs (Intel Xeon)."]}}